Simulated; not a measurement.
{"material": "P4/mbm V₃B₂(100) on Pmn2₁ Cu₂MgSiSe₄(110)", "family": "metals on semiconductors and insulators", "design": {"substrate": "Cu2MgSiSe4", "film": "V3B2", "fit": 1}, "method": "One abrupt interface between two stoichiometric slabs in vacuum, at 0 K, with the film strained to the substrate. Indices are on the axes of each space group's standard setting. Each crystal was relaxed beforehand in r²SCAN+rVV10 in VASP. The learned potential PET-MAD ranked its faces and endings, and with D3 chose the arrangement, and but for magnetic metals and some other magnets set the film's thinning and inner displacements and each slab's far face, which DFT holds as they are. r²SCAN+rVV10 in our DFT code (PAW, 480 eV, dipole correction) relaxed up to 6 Å on each side of the interface, and the same atoms of each slab alone, for up to three pairs of endings. The values are those of the pair with the highest work of separation less the cost of its two cuts, which is the potential's less what the bare slabs gain in DFT. Band edges are those of the unstrained bulk crystals in HSE06, plus any spin–orbit shift from r²SCAN in VASP, lined up by the atoms' potentials in each slab's middle, and followed to the interface along any field there.", "check_against_measurements": {"summary": "The barriers were compared with published measurements on 249 pairs, whatever face was measured and with a pair's two barriers related by its measured gap, and were 0.45 eV off for electrons and 0.53 for holes (root mean square), with the largest misses on wide gaps. Their differences between two substrates under one metal beat predicting none, though for electrons only narrowly without the gaps of over 5 eV, but those between two metals on one substrate didn't: they were 0.44 eV off against 0.38, though 70% of those measured at 0.2 eV or more had the right sign. The works were compared with those of 62 pairs, mostly from liquid drops on ceramics or glass and then raised by 28% (the median by which the solid metals' calculated surface energies exceed their liquids' measured surface tensions), and were 0.76 J/m² too high on average, most of all on nitrides, SiC and diamond, and their differences were worse than predicting none (1.04 against 0.54 J/m²). The dipole is unchecked. Where two metals' barriers were calculated to differ by 0.65 eV or more, the measured difference was typically a third of that, so a ranking of metals is the calculation's, and may not hold in real contacts. The 25 electron barriers that were calculated at 0.6 eV or less, with 1.5 eV or more for holes, were 0.5 eV too low on average. About a fifth of the library was added after this comparison: most of its magnets, ordered alloys and semimetals, every crystal of over 24 atoms, and those with Pr, Nd or a noble gas. Eleven electron barriers with those metals, seven of them Cr's, were then 0.77 eV off, or 0.43 without Cr on BN, which was 2.2 eV too low. Three more were stopped unfinished.", "properties": {"electron barrier": {"bar": "missed, with an error in a change of substrate of 0.63 eV, against a bar of 0.40 and 1.31 for predicting no change", "least_change_taken_as_resolved": "0.65 eV"}, "hole barrier": {"bar": "missed, with an error in a change of substrate of 0.80 eV, against a bar of 0.40 and 1.71 for predicting no change", "least_change_taken_as_resolved": "0.8 eV"}}, "failed": {"a barrier's change between two metals on one substrate": "an error of 0.44 eV, against a bar of 0.40 and 0.38 for predicting no change", "work of separation": "an error in a change of 1.04 J/m², against a bar of 0.45 and 0.54 for predicting no change"}}, "known_limit": "Against measurements of liquid metals on crystals with a gap, this method's works of separation did worse than predicting no change. They are those of ideal, clean faces, and can be many times the measured ones, above all on diamond, SiC and nitrides.", "warnings": ["Nothing tests how far the two crystals would react in time, or whether this interface could be grown. Other faces, endings or oxygen contents can give very different values."], "caution": "Some of these results are doubtful; see the notes after them.", "substrate": {"formula": "Cu2MgSiSe4", "space_group": "Pmn2_1", "lattice_lengths_A": [7.916, 6.763, 6.495], "face": "(110)", "cells_in_the_ending": 1, "outer_planes_before_relaxing": "MgSe, CuSe at 0.4 Å, CuSe at 1.3 Å, SiSe at 1.8 Å", "on_the_relaxed_bare_face": "each element's outermost atom lies at a depth of 0.0 Å for Se, 1.0 Å for Cu, 1.0 Å for Mg and 1.7 Å for Si", "hse06_gap_eV": 2.12, "r2scan_rvv10_gap_without_spin_orbit_coupling_eV": 1.35, "spin_orbit_coupling_included": true, "bare_ionisation_energy_eV": 5.65, "bare_electron_affinity_eV": 3.54}, "film": {"formula": "V3B2", "space_group": "P4/mbm", "lattice_lengths_A": [5.698, 5.698, 3.003], "face": "(100)", "cells_in_the_ending": 1, "outer_planes_before_relaxing": "V, B at 0.4 Å, V at 1.0 Å, B at 1.6 Å", "on_the_relaxed_bare_face": "each element's outermost atom lies at a depth of 0.0 Å for V and 0.4 Å for B", "note": "The lattice lengths are the unstrained crystal's, and the bare levels the strained film's.", "bare_work_function_eV": 4.16}, "fit": "4 cells of V₃B₂(100) on 1 of Cu₂MgSiSe₄(110), with [01-1] along [001], in 67.6 Å² and 160 atoms; the film is strained by +3.7% and −4.8% in the plane and +0.4% along its normal", "values": {"electron_barrier_eV": 1.06, "hole_barrier_eV": 1.05, "work_of_separation_J_per_m2": 2.42, "shortest_distance_across_A": 2.09, "interface_dipole_eV": -0.44}, "standard_errors": {}, "definitions": {"electron_barrier_eV": "The substrate's conduction edge less the Fermi level.", "hole_barrier_eV": "The Fermi level less the substrate's valence edge.", "work_of_separation_J_per_m2": "The energy to part the interface into two relaxed slabs, with the film still strained.", "shortest_distance_across_A": "The shortest distance between an atom of the substrate and one of the film.", "interface_dipole_eV": "How far joining raises the film's levels against the substrate's, from where a common vacuum level puts them."}, "search": ["the learned potential PET-MAD, with D3's dispersion, relaxed 96 placings of 3 pairs of endings, and has a work of separation of 2.52 J/m² for this one", "Cu₂MgSiSe₄ ends, before relaxing and in one cell of its face, in MgSe, CuSe at 0.4 Å, CuSe at 1.3 Å, SiSe at 1.8 Å", "V₃B₂ ends, before relaxing and in one cell of its face, in V, B at 0.4 Å, V at 1.0 Å, B at 1.6 Å"], "other_endings": ["in the same DFT with V₃B₂ ending in V, B at 0.6 Å, V at 1.0 Å, V at 1.8 Å, which ranks 0.33 J/m² behind: electron barrier 1.02 eV, hole barrier 1.10 eV, dipole −0.95 eV and work of separation 2.14 J/m², with a bare work function of 3.61 eV for V₃B₂ and B–Cu nearest across (its joined cell's furthest atom, of Se, moved 1.65 Å; less sure, for a rearranged joined cell)", "in the same DFT with V₃B₂ ending in B, V at 0.4 Å, V at 1.2 Å, B at 1.6 Å, which ranks 0.78 J/m² behind: electron barrier 1.26 eV, hole barrier 0.85 eV, dipole −0.16 eV and work of separation 1.68 J/m², with a bare work function of 4.64 eV for V₃B₂ and B–Se nearest across (its joined cell's furthest atom, of Se, moved 1.43 Å; less sure, for a rearranged joined cell)"], "bonding": "shortest distance across 2.09 Å (B–Cu, the film's atom first); contacts within 1.17 times their covalent radii and 0.7 Å of both atoms' shortest: B–Cu 5.9 per nm² at 2.09–2.23 Å, B–Mg 3.0 per nm² at 2.36–2.41 Å, V–Se 13.3 per nm² at 2.42–2.95 Å, V–Cu 10.4 per nm² at 2.49–2.73 Å, V–Si 1.5 per nm² at 2.65 Å, V–Mg 4.4 per nm² at 2.73–2.87 Å", "structure": {"cell_A": [[6.495, 0.0, 0.0], [0.0, 10.411, 0.0], [0.0, 0.0, 50.4]], "symbols": "Mg Se Cu Se Cu Se Si Se Se Si Se Cu Se Cu Se Mg Mg Se Cu Se Cu Se Si Se Se Si Se Cu Se Cu Se Mg Mg Se Cu Se Cu Se Si Se Se Si Se Cu Se Cu Se Mg Mg Se Cu Se Cu Se Si Se Se Si Se Cu Se Cu Se Mg Mg Se Cu Se Cu Se Si Se Se Si Se Cu Se Cu Se Mg V B V B V V B V B V V B V B V V B V B V V B V B V V B V B V V B V B V V B V B V V B V B V V B V B V V B V B V V B V B V V B V B V V B V B V V B V B V V B V B V", "substrate_atoms": 80, "positions_from_the_learned_potential_A": [[6.12, 7.32, 8.27], [3.87, 6.82, 7.25], [3.12, 8.77, 8.3], [0.9, 9.46, 7.82], [6.1, 3.32, 9.2], [3.95, 3.35, 8.4], [3.26, 5.42, 8.94], [0.95, 5.29, 9.0], [4.3, 10.22, 9.73], [0.1, 10.11, 9.84], [0.98, 1.76, 10.24], [3.43, 2.02, 10.27], [4.07, 6.18, 11.0], [6.49, 6.36, 10.94], [0.73, 8.61, 11.48], [3.32, 8.62, 11.49], [0.08, 2.63, 12.47], [3.99, 2.6, 12.51], [3.24, 4.85, 12.88], [0.86, 5.07, 12.88], [6.49, 9.43, 13.62], [4.1, 9.46, 13.83], [3.3, 1.18, 14.17], [1.01, 1.09, 14.27], [4.26, 5.82, 14.83], [0.06, 5.74, 14.92], [0.86, 7.86, 15.27], [3.24, 7.9, 15.48], [4.1, 1.85, 16.22], [6.49, 2.06, 16.22], [0.74, 4.32, 16.59], [3.33, 4.29, 16.63], [0.08, 8.65, 17.61], [3.99, 8.61, 17.65], [3.24, 0.46, 18.02], [0.86, 0.68, 18.02], [6.49, 5.03, 18.76], [4.1, 5.07, 18.97], [3.3, 7.2, 19.31], [1.01, 7.11, 19.41], [4.26, 1.43, 19.97], [0.06, 1.35, 20.07], [0.86, 3.47, 20.41], [3.24, 3.51, 20.62], [4.1, 7.87, 21.36], [6.49, 8.08, 21.36], [0.74, 10.34, 21.73], [3.33, 10.3, 21.77], [0.08, 4.26, 22.75], [3.99, 4.22, 22.8], [3.24, 6.48, 23.16], [0.86, 6.7, 23.16], [6.49, 0.64, 23.9], [4.1, 0.68, 24.11], [3.3, 2.8, 24.46], [1.01, 2.72, 24.56], [4.26, 7.45, 25.11], [0.06, 7.37, 25.21], [0.86, 9.49, 25.55], [3.24, 9.53, 25.76], [4.1, 3.47, 26.5], [6.49, 3.69, 26.5], [0.68, 5.97, 26.92], [3.22, 5.83, 26.76], [0.11, 0.12, 27.83], [3.98, 10.33, 27.89], [3.26, 2.15, 28.39], [0.92, 2.53, 28.41], [6.35, 6.8, 29.05], [3.95, 6.57, 29.12], [3.16, 8.7, 29.27], [0.91, 8.86, 29.65], [4.52, 3.55, 29.99], [0.21, 3.15, 30.6], [0.81, 5.45, 31.13], [3.31, 5.25, 31.25], [4.34, 9.1, 31.21], [0.3, 8.7, 32.07], [2.46, 1.39, 31.3], [5.01, 1.21, 31.54], [3.13, 3.35, 43.15], [5.97, 6.52, 42.81], [4.02, 5.58, 42.42], [2.17, 4.55, 41.62], [6.39, 5.05, 41.25], [3.96, 3.76, 40.45], [4.55, 5.82, 40.1], [1.57, 4.23, 39.42], [3.47, 5.23, 38.81], [5.69, 4.7, 38.44], [3.26, 3.4, 37.59], [5.91, 6.53, 37.22], [4.01, 5.53, 36.61], [2.11, 4.52, 35.93], [6.4, 5.07, 35.57], [3.94, 3.76, 34.8], [4.61, 5.83, 34.4], [1.56, 4.3, 33.51], [3.5, 5.25, 33.26], [5.5, 4.59, 32.78], [4.75, 0.75, 43.15], [1.1, 3.92, 42.81], [5.64, 2.98, 42.42], [3.79, 1.94, 41.62], [1.52, 2.45, 41.25], [5.58, 1.16, 40.45], [6.17, 3.22, 40.1], [3.2, 1.62, 39.42], [5.1, 2.63, 38.81], [0.82, 2.09, 38.44], [4.88, 0.79, 37.6], [1.04, 3.93, 37.21], [5.64, 2.92, 36.62], [3.73, 1.92, 35.96], [1.53, 2.47, 35.58], [5.58, 1.15, 34.8], [6.25, 3.26, 34.41], [3.2, 1.67, 33.7], [5.13, 2.62, 33.34], [0.74, 2.07, 32.82], [6.37, 8.55, 43.15], [2.72, 1.32, 42.81], [0.77, 0.38, 42.42], [5.42, 9.75, 41.62], [3.14, 10.26, 41.25], [0.71, 8.97, 40.45], [1.3, 0.61, 40.1], [4.82, 9.43, 39.42], [0.23, 0.02, 38.81], [2.44, 9.9, 38.44], [0.01, 8.6, 37.59], [2.66, 1.33, 37.23], [0.77, 0.32, 36.61], [5.36, 9.72, 35.96], [3.15, 10.27, 35.6], [0.71, 8.95, 34.76], [1.35, 0.63, 34.41], [4.83, 9.45, 33.73], [0.26, 0.05, 33.22], [2.44, 9.9, 32.85], [1.5, 5.95, 43.15], [4.35, 9.13, 42.81], [2.39, 8.18, 42.42], [0.54, 7.15, 41.62], [4.77, 7.65, 41.25], [2.34, 6.37, 40.45], [2.92, 8.42, 40.1], [6.44, 6.83, 39.42], [1.85, 7.83, 38.81], [4.06, 7.3, 38.44], [1.63, 6.0, 37.59], [4.29, 9.13, 37.23], [2.39, 8.13, 36.61], [0.49, 7.12, 35.93], [4.78, 7.66, 35.57], [2.33, 6.36, 34.77], [2.96, 8.45, 34.42], [6.48, 6.74, 33.62], [1.89, 7.83, 33.22], [4.01, 7.3, 32.87]], "relaxed_positions_A": [[6.12, 7.32, 8.27], [3.87, 6.82, 7.25], [3.12, 8.77, 8.3], [0.9, 9.46, 7.82], [6.1, 3.32, 9.2], [3.95, 3.35, 8.4], [3.26, 5.42, 8.94], [0.95, 5.29, 9.0], [4.3, 10.22, 9.73], [0.1, 10.11, 9.84], [0.98, 1.76, 10.24], [3.43, 2.02, 10.27], [4.07, 6.18, 11.0], [6.49, 6.36, 10.94], [0.73, 8.61, 11.48], [3.32, 8.62, 11.49], [0.08, 2.63, 12.47], [3.99, 2.6, 12.51], [3.24, 4.85, 12.88], [0.86, 5.07, 12.88], [6.49, 9.43, 13.62], [4.1, 9.46, 13.83], [3.3, 1.18, 14.17], [1.01, 1.09, 14.27], [4.26, 5.82, 14.83], [0.06, 5.74, 14.92], [0.86, 7.86, 15.27], [3.24, 7.9, 15.48], [4.1, 1.85, 16.22], [6.49, 2.06, 16.22], [0.74, 4.32, 16.59], [3.33, 4.29, 16.63], [0.08, 8.65, 17.61], [3.99, 8.61, 17.65], [3.24, 0.46, 18.02], [0.86, 0.68, 18.02], [6.49, 5.03, 18.76], [4.1, 5.07, 18.97], [3.3, 7.2, 19.31], [1.01, 7.11, 19.41], [4.26, 1.43, 19.97], [0.06, 1.35, 20.07], [0.86, 3.47, 20.41], [3.24, 3.51, 20.62], [4.1, 7.87, 21.36], [6.49, 8.08, 21.36], [0.74, 10.34, 21.73], [3.33, 10.3, 21.77], [0.08, 4.26, 22.75], [3.99, 4.22, 22.8], [3.24, 6.48, 23.16], [0.86, 6.7, 23.16], [6.49, 0.64, 23.9], [4.1, 0.68, 24.11], [3.3, 2.8, 24.46], [1.01, 2.72, 24.56], [4.26, 7.45, 25.11], [0.06, 7.37, 25.21], [0.86, 9.49, 25.55], [3.24, 9.53, 25.76], [4.1, 3.47, 26.5], [6.49, 3.69, 26.5], [0.7, 5.95, 26.88], [3.26, 5.85, 26.78], [0.03, -0.03, 27.87], [3.91, 10.4, 27.91], [3.27, 2.25, 28.51], [0.88, 2.36, 28.32], [6.21, 7.11, 28.7], [3.93, 6.64, 29.08], [3.15, 8.73, 29.28], [0.9, 8.82, 29.78], [4.47, 3.76, 29.94], [-0.01, 2.8, 30.44], [1.01, 4.74, 31.37], [3.5, 3.63, 32.19], [4.33, 9.0, 31.31], [0.28, 8.72, 32.25], [2.59, 1.39, 31.36], [5.13, 1.0, 31.81], [3.15, 3.42, 43.34], [5.99, 6.59, 42.99], [4.04, 5.65, 42.61], [2.19, 4.62, 41.8], [6.41, 5.12, 41.44], [3.98, 3.83, 40.64], [4.57, 5.89, 40.28], [1.6, 4.3, 39.61], [3.5, 5.3, 39.0], [5.71, 4.77, 38.62], [3.28, 3.46, 37.77], [5.93, 6.61, 37.41], [4.04, 5.59, 36.79], [2.13, 4.58, 36.13], [6.42, 5.13, 35.79], [3.97, 3.82, 34.94], [4.63, 5.89, 34.63], [1.6, 4.37, 33.85], [3.6, 5.32, 33.41], [5.69, 4.79, 33.04], [4.77, 0.82, 43.34], [1.12, 3.99, 42.99], [5.66, 3.05, 42.61], [3.81, 2.01, 41.8], [1.54, 2.52, 41.44], [5.61, 1.23, 40.64], [6.19, 3.29, 40.28], [3.22, 1.69, 39.61], [5.12, 2.7, 39.0], [0.84, 2.16, 38.62], [4.9, 0.86, 37.76], [1.06, 3.99, 37.4], [5.66, 2.99, 36.78], [3.76, 1.98, 36.12], [1.55, 2.53, 35.75], [5.59, 1.22, 34.89], [6.27, 3.31, 34.58], [3.25, 1.68, 33.87], [5.17, 2.76, 33.38], [0.83, 2.21, 32.88], [6.4, 8.63, 43.34], [2.75, 1.39, 42.99], [0.79, 0.45, 42.61], [5.44, 9.82, 41.8], [3.17, 10.33, 41.44], [0.74, 9.04, 40.64], [1.32, 0.69, 40.28], [4.84, 9.5, 39.61], [0.25, 0.09, 39.0], [2.46, 9.97, 38.62], [0.03, 8.68, 37.77], [2.68, 1.4, 37.39], [0.78, 0.4, 36.77], [5.37, 9.8, 36.12], [3.16, 10.33, 35.77], [0.72, 9.03, 34.93], [1.35, 0.71, 34.55], [4.85, 9.49, 33.89], [0.28, 0.13, 33.35], [2.47, 9.96, 32.98], [1.53, 6.02, 43.34], [4.37, 9.2, 42.99], [2.42, 8.25, 42.61], [0.57, 7.22, 41.8], [4.79, 7.72, 41.44], [2.36, 6.44, 40.64], [2.94, 8.49, 40.28], [6.47, 6.9, 39.61], [1.87, 7.9, 39.0], [4.09, 7.37, 38.62], [1.65, 6.07, 37.78], [4.3, 9.21, 37.4], [2.41, 8.2, 36.78], [0.5, 7.2, 36.13], [4.78, 7.74, 35.77], [2.35, 6.41, 34.96], [2.97, 8.49, 34.59], [6.49, 6.86, 33.89], [1.9, 7.87, 33.38], [4.03, 7.32, 33.04]], "largest_force_eV_per_A": 0.025}, "notes_on_the_results": {"warnings": ["The joined cell has rearranged, moving an atom of Cu in Cu₂MgSiSe₄ by 2.0 Å, and another search could end elsewhere."]}, "run_times": ["structure search with the learned potential PET-MAD and D3 (160 atoms): 664 s on 16 vCPUs (AMD EPYC).", "r²SCAN+rVV10 potentials and edges of a bulk crystal in our DFT code (16 atoms): 14 s on 16 vCPUs (AMD EPYC).", "HSE06 band edges of a bulk crystal in our DFT code (16 atoms): 12 s on 16 vCPUs (Intel Xeon).", "r²SCAN+rVV10 relaxation of a slab in our DFT code, 7 runs (80 to 160 atoms): 144 to 3,060 s each on 16 vCPUs (Intel Xeon).", "r²SCAN+rVV10 single point of a slab in our DFT code, 3 runs (160 atoms): 278 to 475 s each on 60 vCPUs (AMD EPYC, Intel Xeon).", "r²SCAN+rVV10 single point of a slab in our DFT code, 4 runs (80 atoms): 72 to 256 s each on 16 vCPUs (Intel Xeon)."]}